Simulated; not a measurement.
{"reaction": "AlCl2F + HCl → AlCl3 + HF", "what": "Protolysis in the gas: the Cl of HCl takes the place of F on Al, and that leaves with its H.", "about": "One reaction of two uncharged molecules in the gas. The first is a precursor for atomic layer or chemical vapour deposition, a fragment of one or the product of its earlier exchanges, and the other a co-reactant, etchant, by-product or radical that it may meet. Such reactions run where doses overlap, and are only analogues of those on a surface. The reaction was listed by rule, so the same pair may react faster in another way, and its molecules may never have been made. Each is taken as a monomer, though some, such as BH3 and many of Al's, dimerise. Formulas show which atoms are joined, and no multiple bonds.", "method": {"program": "PySCF 2.15.1, in Gaussian basis sets with density fitting. Elements beyond Kr have scalar-relativistic core potentials, and lighter ones no relativity.", "search": "The learned potential OrbMol-v2 searched each molecule's shapes, conformers and spins. It sought the path from random guesses with the bonds half made, and by drawing the free molecules together, and followed each saddle down on both sides. Isomers of one complex are taken to interconvert freely.", "structures": "The lowest few forms of each molecule and the lowest path's saddles were relaxed in ωB97X-D3(BJ), in def2-TZVP with def2-SVP on C and H. So were that path's intermediates, and the reactants' complex and the deepest one where the potential binds them by over 34 kJ/mol, in one whole spin. That functional also gave the harmonic vibrations (by finite differences), the dipoles, the Mayer bond orders and the Hirshfeld charges, whose free atoms are spherical, spin-restricted Hartree–Fock ones.", "energies": "Single points on those structures in def2-TZVPD, with no counterpoise correction. ωB97M-V is the main method, and each molecule has the spin that is lowest in it. Open shells are unrestricted, and so is a singlet saddle, pair's complex or molecule with a partly filled d shell, where ωB97X-D3(BJ) finds that lower. Those states were tested for stability only in that functional, from which the others start. The d⁰ molecules of Cr, Ru and Os were tested too, unless a doubt says otherwise, but are taken as open shells only where all four functionals prefer that by 8 kJ/mol or more, since exact exchange favours it. Other singlet molecules are restricted and untested. r²SCAN has no exact exchange, and usually puts barriers too low. Spin–orbit coupling is left out, but for the levels of free O, OH and halogen atoms, which are from separate first-order PBE0 runs in our DFT code.", "CCSD(T)": "On restricted Hartree–Fock orbitals with a frozen core, in def2-TZVPP, plus MP2's change on going to def2-QZVPP. It isn't extrapolated to a complete basis. Transition metals' outer s and p shells, and the d shells of Ga to Br and In to I, are correlated in these valence bases with no counterpoise correction, which overbinds their saddles and complexes (by up to 26 kJ/mol, or 39%, in a few tests in MP2).", "thermal_terms": "Ideal gases at 1 bar, of rigid rotors with unscaled harmonic vibrations, each in one conformer. The entropy of modes under about 100 cm⁻¹ is damped by Grimme's formula. All the methods share these terms.", "rates": "Transition-state theory from the free reactants over each saddle, with Eckart's tunnelling. That is in series with their meeting, as hard spheres 5 Å across, and with the products' parting, by detailed balance with such a meeting (or for a single product, with its falling apart at kT/h). They're forward rates, in the limit of high pressure, with any complex in a steady state. An error of 10 kJ/mol changes one eightfold at 300 °C. The shared entropies' error can be tenfold too, and isn't in the spread."}, "known_errors": ["Against measurements on small molecules, ωB97M-V missed three of our five marks. Its reaction enthalpies are off by 7 kJ/mol on average (8%) in 27 cases with no transition metal, which passed, and by 20 (24%) in 14 with one, which missed. Its 16 rates of abstraction are off threefold on average, which passed. Its 12 other rates are off twentyfold, and their changes between like cases by 106%, which missed. The worst are its only two of transition metals: Ti(NMe2)4 with NH3 is ten million times too slow, for no known reason, and Fe(CO)4 with H2, which changes spin, 20,000 times too fast. Its 20 activation energies are off by 7 kJ/mol (42%), which missed. In that order CCSD(T), which lacks that Ti case, is off by 6%, 16%, elevenfold, eightfold and 21%. Four more cases have no calculated rate. Nearly all the rates are of silanes and germanes, and none is of Mo, W, Ru, Rh or Ir, nor of an exchange between centres, a silylation, an addition to an oxo or a transfer of O.", "In 47 random cases with a rate, most of them small, a separate search from other random starts gave one over ten times higher in 1 (2%), by 300,000 times, and over ten times lower in 2.", "DFT refines only the potential's lowest saddle for a stage, unless that fails. "], "molecules": {"AlCl2F": {"spin": "singlet", "reacting_bonds": ["Al–F 1.64 Å, order 1.15"], "charges_e": ["Al +0.64"], "dipole_D": 0.42, "symmetry_number": 2}, "HCl": {"spin": "singlet", "reacting_bonds": ["H–Cl 1.28 Å, order 0.99"], "dipole_D": 1.26, "symmetry_number": 1}, "AlCl3": {"spin": "singlet", "reacting_bonds": ["Al–Cl 2.07 Å, order 1.27"], "charges_e": ["Al +0.54"], "dipole_D": 0.0, "symmetry_number": 6}, "HF": {"spin": "singlet", "reacting_bonds": ["H–F 0.93 Å, order 0.97"], "dipole_D": 1.9, "symmetry_number": 1}}, "reaction_enthalpy_at_298_K_kJ_mol": {"ωB97M-V": 25.4, "PW6B95-D3(BJ)": 24.0, "PBE0-D3(BJ)": 19.1, "r²SCAN-D4": 26.7, "CCSD(T)": 26.6, "range": "7.6 kJ/mol, 31% of their mean size", "signs": "agree"}, "of_which_zero_point_kJ_mol": 4.1, "reaction_entropy_at_298_K_J_mol_K": -10.7, "ωB97M-V_reaction_free_energy_at_1_bar_kJ_mol": {"100 °C": 29.4, "200 °C": 30.5, "300 °C": 31.5, "400 °C": 32.6}, "paths": [{"whole_spin": "singlet", "tries": 192, "path": "The lowest found. A lower one may exist.", "stages": [{"saddle_between": "the reactants' complex and the products' complex, by descents in DFT", "imaginary_mode_cm-1": "663i", "enthalpy_over_the_free_reactants_at_298_K_kJ_mol": {"ωB97M-V": -17.2, "PW6B95-D3(BJ)": -17.7, "PBE0-D3(BJ)": -27.7, "r²SCAN-D4": -31.9, "CCSD(T)": -9.7, "range": "22.2 kJ/mol, 107% of their mean size", "signs": "agree"}, "of_which_zero_point_kJ_mol": 1.1, "entropy_at_298_K_J_mol_K": -145.3, "parting": ["Al–F 1.79 Å, order 0.72", "H–Cl 1.51 Å, order 0.55"], "forming": ["Al–Cl 2.29 Å, order 0.70", "H–F 1.24 Å, order 0.34"], "charge_on_the_first_reactants_atoms_e": -0.11, "structure_Å": "Al 0.00 0.00 0.00; Cl 1.79 -0.68 0.79; Cl -0.40 2.02 -0.21; F -0.54 -0.96 -1.40; Cl -1.80 -1.14 0.85; H -1.40 -1.35 -0.59"}], "lowest_complexes_found": [{"what": "the reactants' complex", "enthalpy_over_the_free_reactants_at_298_K_kJ_mol": {"ωB97M-V": -41.0, "PW6B95-D3(BJ)": -40.8, "PBE0-D3(BJ)": -42.2, "r²SCAN-D4": -42.9, "range": "2.1 kJ/mol, 5% of their mean size", "signs": "agree"}, "entropy_at_298_K_J_mol_K": -120.2, "parting": ["Al–F 1.66 Å, order 1.08", "H–Cl 1.29 Å, order 0.93"], "forming": ["Al–Cl 2.49 Å, order 0.41", "H–F 2.47 Å, order 0.00"], "charge_on_the_first_reactants_atoms_e": -0.28}]}], "rates": {"°C": [100, 200, 300, 400], "log10_rate_constant_cm3_per_molecule_and_s": {"ωB97M-V": [-13.4, -12.7, -12.4, -12.4], "PW6B95-D3(BJ)": [-13.2, -12.5, -12.3, -12.3], "PBE0-D3(BJ)": [-12.5, -11.9, -11.7, -11.7], "r²SCAN-D4": [-13.6, -12.7, -12.2, -11.9], "CCSD(T)": [-13.6, -13.1, -12.9, -12.9], "range": [1.1, 1.2, 1.2, 1.2]}, "ωB97M-V_log10_chance_per_collision": [-4.0, -3.4, -3.1, -3.1], "ωB97M-V_limited_at_300_°C_by": "a saddle", "ωB97M-V_tunnelling_factor_at_the_highest_saddle": [1.0, 1.0, 1.0, 1.0]}, "doubts": ["Some of these results are doubtful; see the notes after them."], "notes_on_the_results": {"doubts": ["Its highest saddle lies below the free reactants in electronic energy, where transition-state theory overstates the rate. No barrier was sought on the way into the complex before it."]}, "run_times": ["search over shapes, conformers and spins, with the learned potential OrbMol-v2, 4 runs (2 to 4 atoms): 10 to 16 s each on 4 vCPUs (AMD EPYC).", "ωB97X-D3(BJ) relaxations and vibrations, and single points in four functionals, in PySCF, 4 runs (2 to 4 atoms): 8 to 91 s each on 4 vCPUs (AMD EPYC).", "search for a reaction's path, with the learned potential OrbMol-v2, 2 runs (6 atoms): 85 to 184 s each on 16 vCPUs (AMD EPYC, Intel Xeon).", "ωB97X-D3(BJ) saddle search and vibrations, and single points in four functionals, in PySCF (6 atoms): 285 s on 8 vCPUs (AMD EPYC).", "ωB97X-D3(BJ) relaxation of a complex, its vibrations, and single points in four functionals, in PySCF (6 atoms): 133 s on 8 vCPUs (AMD EPYC).", "CCSD(T) in a triple-zeta basis, and MP2 in that and a quadruple-zeta one, in PySCF (6 atoms): 272 s on 8 vCPUs (AMD EPYC).", "CCSD(T) in a triple-zeta basis, and MP2 in that and a quadruple-zeta one, in PySCF, 4 runs (2 to 4 atoms): 4 to 81 s each on 4 vCPUs (AMD EPYC)."]}